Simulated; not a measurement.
{"material": "amorphous Al₆₇Si₃₃ oxide", "family": "silicate, aluminate and oxynitride glasses", "design": {"Al": 67, "Mg": 0, "Sr": 0, "La": 0, "Y": 0, "Sc": 0, "Ta": 0, "Ti": 0, "nitrogen": 0}, "nominal_atomic_percent": {"Al": 25.14, "Si": 12.38, "O": 62.48}, "method": "One small cell of this glass, which a learned potential quenched from the melt. r²SCAN in the DFT code relaxed the atoms without spin, in a cell whose volume the potential had set, and HSE06 was run on the result. A gap lies between a cell's highest filled and lowest empty levels at Γ, so tail and defect states count. The formation energy is from the elements' crystals and O₂ and N₂ molecules, with no correction. The quench is many orders of magnitude faster than any real melt's, and the glass has no hydrogen or pores, so a deposited film may be denser or lighter. This composition may crystallise or unmix when it is really melted.", "check_against_measurements": "None of these values has been checked against measurements.", "atoms_in_the_cell": {"Al": 20, "O": 50, "Si": 10}, "shows_crystalline_order": false, "formation_energy_ev_per_atom": -3.031, "r2scan_gap_ev": 4.258, "hse06_gap_ev": 5.352, "relaxation": {"converged": true, "steps": 6, "energy_change_ev": -0.087, "largest_force_left_ev_per_angstrom": 0.026}, "structure_from_the_learned_potential": {"cubic_cell_side_angstrom": 10.068, "positions_angstrom": {"Al": [[1.186, 3.142, 2.566], [9.222, 8.167, 6.895], [1.347, 6.462, 5.724], [2.555, 1.591, 4.354], [6.454, 7.551, 5.559], [6.618, 3.239, 5.009], [9.33, 2.167, 5.173], [0.299, 2.853, 8.301], [7.644, 3.796, 9.69], [1.202, 5.804, 1.792], [4.157, 6.726, 3.223], [7.532, 10.027, 4.805], [5.035, 9.73, 3.826], [4.555, 2.634, 2.76], [2.101, 8.495, 3.371], [0.317, 0.429, 3.01], [9.681, 8.248, 1.003], [1.707, 9.982, 9.293], [9.597, 1.241, 0.262], [0.035, 5.984, 8.804]], "O": [[2.356, 6.688, 2.799], [2.885, 3.013, 3.144], [5.04, 6.527, 4.841], [2.762, 5.429, 5.5], [8.423, 3.73, 4.632], [9.123, 0.578, 4.204], [1.854, 8.183, 5.257], [1.919, 4.319, 1.094], [0.411, 6.797, 7.255], [6.921, 6.363, 6.751], [3.336, 5.905, 9.679], [7.991, 8.249, 1.356], [2.992, 9.699, 0.379], [9.988, 6.023, 4.823], [4.317, 6.156, 7.345], [7.363, 4.426, 1.189], [6.714, 9.836, 3.124], [3.959, 8.477, 3.258], [1.094, 1.558, 9.145], [2.221, 9.118, 7.869], [0.451, 8.671, 2.517], [9.042, 2.765, 9.515], [9.833, 2.664, 6.733], [7.276, 1.658, 5.406], [4.849, 2.406, 1.109], [0.131, 9.549, 10.026], [8.028, 0.759, 0.973], [8.427, 5.235, 8.765], [5.798, 9.169, 5.299], [0.081, 9.59, 6.602], [4.439, 1.292, 3.918], [0.814, 2.398, 4.202], [6.084, 6.245, 9.259], [5.997, 3.598, 3.321], [4.562, 8.244, 8.952], [1.163, 4.51, 8.728], [5.653, 9.477, 0.896], [0.372, 1.739, 1.768], [5.266, 4.079, 5.803], [0.093, 4.671, 2.703], [2.447, 0.749, 5.888], [3.534, 3.301, 9.124], [4.769, 0.913, 8.993], [0.338, 6.648, 0.436], [8.369, 7.73, 8.411], [7.672, 5.744, 3.4], [5.229, 5.826, 2.223], [2.013, 0.201, 3.401], [6.194, 3.167, 9.006], [8.07, 8.396, 5.545]], "Si": [[1.692, 9.507, 6.407], [7.368, 6.443, 8.283], [4.549, 6.653, 8.846], [7.145, 9.609, 1.52], [9.079, 5.074, 3.93], [6.56, 4.951, 2.442], [4.484, 9.608, 9.846], [4.889, 2.444, 9.579], [2.572, 4.454, 9.657], [4.344, 5.407, 5.914]]}}, "structure_relaxed_by_dft": {"cubic_cell_side_angstrom": 10.068, "positions_angstrom": {"Al": [[1.191, 3.126, 2.573], [9.256, 8.144, 6.883], [1.377, 6.458, 5.704], [2.554, 1.596, 4.374], [6.434, 7.589, 5.598], [6.611, 3.227, 5.009], [9.314, 2.166, 5.184], [0.299, 2.839, 8.296], [7.627, 3.737, 9.675], [1.208, 5.804, 1.787], [4.168, 6.751, 3.211], [7.534, 10.031, 4.819], [5.038, 9.746, 3.839], [4.543, 2.629, 2.747], [2.096, 8.517, 3.362], [0.324, 0.461, 3.044], [9.67, 8.26, 1.017], [1.712, 9.969, 9.292], [9.61, 1.232, 0.263], [10.048, 6.024, 8.79]], "O": [[2.36, 6.699, 2.794], [2.885, 3.031, 3.179], [5.047, 6.556, 4.84], [2.784, 5.409, 5.468], [8.424, 3.742, 4.636], [9.122, 0.57, 4.232], [1.863, 8.185, 5.252], [1.942, 4.328, 1.093], [0.453, 6.783, 7.233], [6.901, 6.383, 6.766], [3.341, 5.915, 9.678], [7.972, 8.246, 1.345], [2.985, 9.673, 0.395], [9.986, 6.039, 4.814], [4.294, 6.172, 7.333], [7.341, 4.399, 1.168], [6.714, 9.837, 3.127], [3.963, 8.497, 3.251], [1.105, 1.551, 9.142], [2.254, 9.104, 7.878], [0.44, 8.686, 2.53], [9.039, 2.733, 9.504], [9.832, 2.694, 6.727], [7.29, 1.668, 5.42], [4.82, 2.417, 1.092], [0.123, 9.541, 10.014], [8.036, 0.767, 0.992], [8.401, 5.165, 8.736], [5.797, 9.203, 5.317], [0.097, 9.583, 6.642], [4.438, 1.305, 3.926], [0.798, 2.365, 4.19], [6.079, 6.229, 9.254], [5.994, 3.601, 3.317], [4.596, 8.253, 8.951], [1.139, 4.527, 8.731], [5.643, 9.507, 0.896], [0.394, 1.729, 1.761], [5.273, 4.093, 5.813], [0.109, 4.67, 2.71], [2.428, 0.768, 5.908], [3.516, 3.317, 9.096], [4.722, 0.912, 8.99], [0.315, 6.647, 0.451], [8.476, 7.604, 8.433], [7.692, 5.745, 3.359], [5.24, 5.842, 2.215], [2.024, 0.213, 3.404], [6.175, 3.142, 8.973], [8.056, 8.398, 5.585]], "Si": [[1.706, 9.505, 6.423], [7.37, 6.397, 8.293], [4.549, 6.66, 8.839], [7.14, 9.618, 1.518], [9.08, 5.076, 3.933], [6.565, 4.944, 2.428], [4.47, 9.612, 9.851], [4.859, 2.44, 9.554], [2.559, 4.468, 9.639], [4.359, 5.421, 5.904]]}}, "run_times": ["a learned potential's quench at 7 K/ps in LAMMPS, 4 melts to a run, 4 runs (397 to 400 atoms): 4,119 to 4,486 s each on 4 vCPUs (AMD EPYC).", "a learned potential's quench of 6 small cells in LAMMPS (80 atoms): 161 s on 4 vCPUs (Intel Xeon).", "r²SCAN relaxation, 6 runs (80 atoms): 19 to 34 s each on 16 vCPUs (AMD EPYC, Intel Xeon).", "r²SCAN single point, 6 runs (80 atoms): 5 to 8 s each on 16 vCPUs (AMD EPYC, Intel Xeon).", "HSE06 single point, 6 runs (80 atoms): 10 to 19 s each on 16 vCPUs (AMD EPYC, Intel Xeon)."]}